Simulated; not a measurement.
{"material": "P-43m Cu₃VS₄(110) on P-4m2 InGaSb₂(100) [zincblende (110)]", "family": "junctions of semiconductors and insulators", "design": {"substrate": "InGaSb2", "film": "Cu3VS4", "fit": 1}, "method": "One abrupt interface between two stoichiometric slabs in vacuum, at 0 K, with the film strained to the substrate. Indices are on the axes of each space group's standard setting. Each crystal was relaxed beforehand in r²SCAN+rVV10 in VASP. The learned potential PET-MAD ranked its faces and endings, and with D3 chose the arrangement, and but for magnetic metals and some other magnets set the film's thinning and inner displacements and each slab's far face, which DFT holds as they are. r²SCAN+rVV10 in our DFT code (PAW, 480 eV, dipole correction) relaxed up to 6 Å on each side of the interface, and the same atoms of each slab alone, for up to three pairs of endings. The values are those of the pair with the highest work of separation less the cost of its two cuts, which is the potential's less what the bare slabs gain in DFT. That pair's bare film is then compared, by its shape, with a table, made once beforehand, of the substrates that this library's calculations relaxed for the same cut of its face. Here the most like of them lies clearly above the lowest in a cell that tiles this one, of those with no more paired anions. So the film is also started from that lowest slab, strained to fit, and relaxed and run in the same way as the search's. It ends 0.14 J/m² lower, so the work of separation, the film's bare levels and the dipole are that film's. The field that carries the film's band edges to the interface in the joined cell is still fitted with the search's own film. Band edges are those of the unstrained bulk crystals in HSE06, plus any spin–orbit shift, lined up by the atoms' potentials in each slab's middle, and followed to the interface along any field there. The spin–orbit shifts of InGaSb₂ are HSE06's own, on that build. They're how far the whole zone's edges move, against the mean potential, when the coupling is turned on. The spin–orbit shifts of Cu₃VS₄ are from r²SCAN in VASP.", "check_against_measurements": {"summary": "The valence offsets were compared with published measurements on 103 pairs, whatever face was measured, and the conduction offsets on 40, many of them derived from measured gaps. They were 0.91 and 0.93 eV off (root mean square). Half of the valence offsets were within 0.38 eV, but 19 missed by over 1 eV, and the worst by 3.9 eV. Sorted afterwards, those with a face that is said to be made neutral by a partly filled plane, or with a warning of a field, did no better than predicting no change, and those with a gap of over 6 eV were about 1.2 eV off. The work and the dipole are unchecked. About a fifth of the library was added after this comparison: most of its magnets, ordered alloys and semimetals, every crystal of over 24 atoms, and those with Pr, Nd or a noble gas.", "properties": {"valence offset": {"bar": "missed, with a mean error in a change of 0.92 eV, against a bar of 0.35 and 1.76 for predicting no change", "least_change_taken_as_resolved": "0.95 eV"}, "conduction offset": {"bar": "missed, with a mean error in a change of 0.70 eV, against a bar of 0.35 and 1.42 for predicting no change", "least_change_taken_as_resolved": "0.95 eV"}}}, "warnings": ["Under this face, InGaSb₂'s ordered cell has planes with unlike shares of In and Ga, where a random alloy's are alike. So its bare levels and the values belong to this ordering and ending, and needn't be the alloy's.", "InGaSb₂ is a small ordered cell, which stands for a crystal whose mixed atoms are usually disordered. Its gap and band edges may differ from a random one's by a few tenths of an eV.", "Nothing tests how far the two crystals would react in time, or whether this interface could be grown. Other faces, endings or oxygen contents can give very different values."], "caution": "Some of these results are doubtful; see the notes after them.", "substrate": {"formula": "InGaSb2", "space_group": "P-4m2", "lattice_lengths_A": [4.445, 4.445, 6.388], "face": "(100)", "cells_in_the_ending": 1, "outer_planes_before_relaxing": "InSb, GaSb at 2.2 Å", "on_the_relaxed_bare_face": "each element's outermost atom lies at a depth of 0.0 Å for Sb, 0.7 Å for In and 2.4 Å for Ga", "hse06_gap_eV": 0.08, "r2scan_rvv10_gap_without_spin_orbit_coupling_eV": 0.06, "spin_orbit_coupling_included": true, "bare_ionisation_energy_eV": 4.41, "bare_electron_affinity_eV": 4.33}, "film": {"formula": "Cu3VS4", "space_group": "P-43m", "lattice_lengths_A": [5.342, 5.342, 5.342], "face": "(110)", "cells_in_the_ending": 1, "outer_planes_before_relaxing": "CuS, CuVS₂ at 1.9 Å (the cut goes through a plane of Cu₂S₂, and leaves it partly filled, with CuS)", "on_the_relaxed_bare_face": "each element's outermost atom lies at a depth of 0.0 Å for S, 1.6 Å for V and 1.7 Å for Cu", "note": "The lattice lengths are the unstrained crystal's, and the bare levels the strained film's.", "hse06_gap_eV": 2.0, "r2scan_rvv10_gap_without_spin_orbit_coupling_eV": 1.19, "spin_orbit_coupling_included": true, "bare_ionisation_energy_eV": 7.05, "bare_electron_affinity_eV": 5.05}, "fit": "2 cells of Cu₃VS₄(110) on 3 of InGaSb₂(100), with [1-10] along [011], in 85.2 Å² and 156 atoms; the film is strained by +3.6% and +1.9% in the plane and −1.8% along its normal", "values": {"valence_offset_eV": -1.04, "conduction_offset_eV": 0.88, "work_of_separation_J_per_m2": 0.53, "shortest_distance_across_A": 2.47, "interface_dipole_eV": 1.61, "alignment": "straddling (type I), with the lower conduction edge in InGaSb₂ and the higher valence edge in InGaSb₂"}, "standard_errors": {}, "definitions": {"valence_offset_eV": "The film's valence edge less the substrate's.", "conduction_offset_eV": "The film's conduction edge less the substrate's.", "work_of_separation_J_per_m2": "The energy to part the interface into two relaxed slabs, with the film still strained.", "shortest_distance_across_A": "The shortest distance between an atom of the substrate and one of the film.", "interface_dipole_eV": "How far joining raises the film's levels against the substrate's, from where a common vacuum level puts them."}, "search": ["the learned potential PET-MAD, with D3's dispersion, relaxed 32 placings of 2 pairs of endings, and has a work of separation of 0.66 J/m² for this one, against its own bare slabs", "InGaSb₂ ends, before relaxing and in one cell of its face, in InSb, GaSb at 2.2 Å", "Cu₃VS₄ ends, before relaxing and in one cell of its face, in CuS, CuVS₂ at 1.9 Å (the cut goes through a plane of Cu₂S₂, and leaves it partly filled, with CuS)", "InGaSb₂'s indices are on its ordered cell's axes, and its (100) is the (110) face of its parent zincblende"], "other_endings": ["with InGaSb₂ ending in GaSb, InSb at 2.2 Å, the search's own cells rank 0.06 J/m² behind in the same DFT, and that pair was taken no further"], "bonding": "shortest distance across 2.47 Å (Cu–Sb, the film's atom first); contacts within 1.17 times their covalent radii and 0.7 Å of both atoms' shortest: Cu–Sb 2.3 per nm² at 2.47–2.58 Å, Cu–In 1.2 per nm² at 2.66 Å, S–In 2.3 per nm² at 2.66–2.80 Å", "structure": {"cell_A": [[4.445, 6.388, 0.0], [-8.889, 6.388, 0.0], [0.0, 0.0, 57.6]], "symbols": "Ga Sb In Sb Ga Sb In Sb Ga Sb In Sb Ga Sb In Sb Ga Sb In Sb Ga Sb In Sb Ga Sb In Sb Ga Sb In Sb Ga Sb In Sb Ga Sb In Sb Ga Sb In Sb Ga Sb In Sb Ga Sb In Sb Ga Sb In Sb Ga Sb In Sb Cu S Cu V S S S Cu Cu S Cu V S S S Cu Cu S Cu V S S S Cu Cu S Cu V S S S Cu Cu S Cu V S S S Cu Cu S Cu V S S S Cu Cu S Cu V S S S Cu Cu S Cu V S S S Cu Cu S Cu V S S S Cu Cu S Cu V S S S Cu Cu S Cu V S S S Cu Cu S Cu V S S S Cu", "substrate_atoms": 60, "positions_from_the_learned_potential_A": [[-2.23, 9.15, 7.49], [-4.45, 7.95, 6.63], [-4.44, 6.47, 9.06], [-2.22, 11.12, 9.22], [-2.22, 9.58, 11.39], [-4.44, 8.1, 11.39], [-4.44, 6.39, 13.61], [-2.22, 11.07, 13.61], [-2.22, 9.58, 15.83], [-4.44, 8.1, 15.83], [-4.44, 6.39, 18.06], [-2.22, 11.07, 18.06], [-2.22, 9.58, 20.28], [-4.44, 8.1, 20.28], [-4.42, 6.37, 22.5], [-2.22, 11.09, 22.48], [-2.18, 9.66, 24.76], [-4.36, 8.11, 24.69], [-4.36, 6.41, 26.93], [-2.22, 11.17, 26.96], [-6.67, 9.15, 7.49], [-0.0, 1.56, 6.63], [0.0, 0.08, 9.06], [2.22, 4.74, 9.22], [2.22, 3.19, 11.39], [0.0, 1.71, 11.39], [0.0, 0.0, 13.61], [2.22, 4.68, 13.61], [2.22, 3.19, 15.83], [0.0, 1.71, 15.83], [0.0, 0.0, 18.06], [2.22, 4.68, 18.06], [2.22, 3.19, 20.28], [0.0, 1.71, 20.28], [0.01, 0.05, 22.55], [2.21, 4.74, 22.41], [-6.57, 9.56, 24.53], [-0.03, 1.83, 24.74], [-4.6, 12.54, 26.61], [2.12, 4.29, 26.87], [-2.23, 2.76, 7.49], [-0.0, 7.95, 6.63], [0.0, 6.47, 9.06], [-2.22, 4.74, 9.22], [-2.22, 3.19, 11.39], [-0.0, 8.1, 11.39], [-0.0, 6.39, 13.61], [-2.22, 4.68, 13.61], [-2.22, 3.19, 15.83], [-0.0, 8.1, 15.83], [-0.0, 6.39, 18.06], [-2.22, 4.68, 18.06], [-2.22, 3.19, 20.28], [-0.0, 8.1, 20.28], [-0.06, 6.41, 22.55], [-2.24, 4.63, 22.52], [-2.33, 3.28, 24.86], [-0.04, 8.06, 24.83], [-0.19, 5.83, 26.58], [-2.43, 4.39, 27.27], [-0.06, 3.43, 50.6], [-2.01, 2.54, 50.97], [-7.68, 6.46, 49.17], [-1.03, 1.63, 49.2], [1.13, 2.38, 49.11], [3.43, 5.88, 49.26], [-2.09, 2.35, 47.4], [2.3, 6.42, 47.35], [0.02, 3.28, 47.32], [0.14, 5.59, 47.26], [-5.47, 9.64, 45.47], [1.2, 4.84, 45.47], [3.28, 5.57, 45.47], [1.2, 2.63, 45.47], [0.14, 5.59, 43.68], [0.06, 3.27, 43.61], [2.27, 6.47, 43.62], [-2.08, 2.39, 43.55], [-7.7, 6.45, 41.76], [-1.03, 1.65, 41.76], [1.06, 2.37, 41.76], [3.43, 5.83, 41.76], [-2.08, 2.39, 39.97], [2.28, 6.46, 39.9], [0.05, 3.27, 39.91], [0.14, 5.59, 39.84], [-5.47, 9.64, 38.05], [1.2, 4.84, 38.05], [3.28, 5.57, 38.05], [1.2, 2.63, 38.05], [0.14, 5.59, 36.26], [0.06, 3.27, 36.19], [2.27, 6.47, 36.2], [-2.08, 2.39, 36.13], [-7.66, 6.5, 34.35], [-1.01, 1.67, 34.34], [1.07, 2.42, 34.31], [3.48, 5.85, 34.38], [-2.07, 2.38, 32.55], [2.36, 6.45, 32.52], [0.05, 3.3, 32.42], [0.21, 5.63, 32.52], [-5.65, 9.51, 30.61], [1.21, 5.0, 30.66], [3.4, 5.45, 30.71], [0.97, 2.87, 30.38], [0.44, 6.4, 29.11], [2.64, 5.98, 28.68], [-4.51, 6.62, 50.6], [-6.46, 5.73, 50.97], [-3.23, 3.26, 49.17], [-5.47, 4.83, 49.2], [-3.32, 5.58, 49.11], [-1.02, 9.07, 49.26], [-6.54, 5.54, 47.4], [-2.14, 9.62, 47.35], [-4.43, 6.47, 47.32], [-4.3, 8.78, 47.26], [-1.03, 6.45, 45.47], [-3.25, 8.04, 45.47], [-1.16, 8.76, 45.47], [-3.24, 5.83, 45.47], [-4.3, 8.78, 43.68], [-4.39, 6.46, 43.61], [-2.17, 9.66, 43.62], [-6.52, 5.59, 43.55], [-3.25, 3.25, 41.76], [-5.47, 4.84, 41.76], [-3.38, 5.57, 41.76], [-1.02, 9.02, 41.76], [-6.53, 5.59, 39.97], [-2.17, 9.66, 39.9], [-4.39, 6.47, 39.91], [-4.3, 8.78, 39.84], [-1.03, 6.45, 38.05], [-3.25, 8.04, 38.05], [-1.16, 8.76, 38.05], [-3.24, 5.83, 38.05], [-4.3, 8.78, 36.26], [-4.39, 6.46, 36.19], [-2.17, 9.66, 36.2], [-6.52, 5.59, 36.13], [-3.28, 3.21, 34.33], [-5.49, 4.83, 34.34], [-3.39, 5.52, 34.36], [-1.07, 9.01, 34.3], [-6.53, 5.6, 32.56], [-2.33, 9.71, 32.48], [-4.37, 6.41, 32.52], [-4.43, 8.72, 32.41], [-0.96, 6.69, 30.87], [-3.34, 7.95, 30.65], [-1.36, 8.95, 30.56], [-3.09, 5.82, 30.73], [-4.51, 8.4, 28.82], [-2.58, 9.52, 28.77]], "relaxed_positions_A": [[-2.23, 9.15, 7.49], [-4.45, 7.95, 6.63], [-4.44, 6.47, 9.06], [-2.22, 11.12, 9.22], [-2.22, 9.58, 11.39], [-4.44, 8.1, 11.39], [-4.44, 6.39, 13.61], [-2.22, 11.07, 13.61], [-2.22, 9.58, 15.83], [-4.44, 8.1, 15.83], [-4.44, 6.39, 18.06], [-2.22, 11.07, 18.06], [-2.22, 9.58, 20.28], [-4.44, 8.1, 20.28], [-4.4, 6.37, 22.49], [-2.21, 11.09, 22.49], [-2.17, 9.65, 24.73], [-4.35, 8.1, 24.69], [-4.37, 6.38, 26.92], [-2.22, 11.14, 26.95], [-6.67, 9.15, 7.49], [-0.0, 1.56, 6.63], [0.0, 0.08, 9.06], [2.22, 4.74, 9.22], [2.22, 3.19, 11.39], [0.0, 1.71, 11.39], [0.0, 0.0, 13.61], [2.22, 4.68, 13.61], [2.22, 3.19, 15.83], [0.0, 1.71, 15.83], [0.0, 0.0, 18.06], [2.22, 4.68, 18.06], [2.22, 3.19, 20.28], [0.0, 1.71, 20.28], [0.02, 0.06, 22.56], [2.21, 4.75, 22.41], [-6.52, 9.59, 24.51], [-0.02, 1.84, 24.78], [-4.6, 12.52, 26.62], [2.1, 4.23, 26.91], [-2.23, 2.76, 7.49], [-0.0, 7.95, 6.63], [0.0, 6.47, 9.06], [-2.22, 4.74, 9.22], [-2.22, 3.19, 11.39], [0.0, 8.1, 11.39], [0.0, 6.39, 13.61], [-2.22, 4.68, 13.61], [-2.22, 3.19, 15.83], [0.0, 8.1, 15.83], [0.0, 6.39, 18.06], [-2.22, 4.68, 18.06], [-2.22, 3.19, 20.28], [0.0, 8.1, 20.28], [-0.06, 6.42, 22.54], [-2.23, 4.62, 22.52], [-2.33, 3.27, 24.85], [-0.03, 8.04, 24.83], [-0.2, 5.81, 26.56], [-2.45, 4.36, 27.27], [-0.07, 3.44, 50.6], [-2.02, 2.55, 50.97], [-7.69, 6.47, 49.17], [-1.04, 1.64, 49.2], [1.12, 2.4, 49.11], [3.42, 5.89, 49.26], [-2.1, 2.36, 47.39], [2.29, 6.43, 47.35], [0.01, 3.29, 47.32], [0.13, 5.6, 47.26], [-5.49, 9.65, 45.47], [1.19, 4.85, 45.47], [3.27, 5.58, 45.47], [1.19, 2.64, 45.47], [0.13, 5.6, 43.68], [0.04, 3.28, 43.61], [2.26, 6.48, 43.62], [-2.09, 2.4, 43.55], [-7.71, 6.46, 41.76], [-1.04, 1.66, 41.76], [1.05, 2.38, 41.76], [3.42, 5.84, 41.76], [-2.09, 2.4, 39.97], [2.27, 6.48, 39.9], [0.04, 3.29, 39.91], [0.13, 5.6, 39.84], [-5.49, 9.65, 38.05], [1.19, 4.85, 38.05], [3.27, 5.58, 38.05], [1.19, 2.64, 38.05], [0.13, 5.6, 36.26], [0.04, 3.28, 36.19], [2.26, 6.48, 36.2], [-2.09, 2.4, 36.13], [-7.66, 6.51, 34.35], [-1.01, 1.68, 34.35], [1.06, 2.42, 34.32], [3.48, 5.86, 34.38], [-2.07, 2.4, 32.55], [2.39, 6.47, 32.51], [0.04, 3.34, 32.46], [0.24, 5.66, 32.55], [-5.65, 9.51, 30.61], [1.21, 5.01, 30.68], [3.41, 5.45, 30.71], [0.98, 2.87, 30.45], [0.4, 6.34, 29.11], [2.62, 6.01, 28.7], [-4.52, 6.63, 50.6], [-6.47, 5.74, 50.97], [-3.24, 3.28, 49.17], [-5.48, 4.84, 49.2], [-3.33, 5.59, 49.11], [-1.03, 9.08, 49.26], [-6.55, 5.55, 47.39], [-2.15, 9.63, 47.35], [-4.44, 6.48, 47.32], [-4.31, 8.79, 47.26], [-1.04, 6.46, 45.47], [-3.26, 8.05, 45.47], [-1.17, 8.77, 45.47], [-3.25, 5.84, 45.47], [-4.31, 8.79, 43.68], [-4.4, 6.48, 43.61], [-2.18, 9.67, 43.62], [-6.53, 5.6, 43.55], [-3.26, 3.26, 41.76], [-5.48, 4.85, 41.76], [-3.4, 5.58, 41.76], [-1.03, 9.03, 41.76], [-6.54, 5.6, 39.97], [-2.18, 9.67, 39.9], [-4.4, 6.48, 39.91], [-4.31, 8.79, 39.84], [-1.04, 6.46, 38.05], [-3.26, 8.05, 38.05], [-1.17, 8.77, 38.05], [-3.25, 5.84, 38.05], [-4.31, 8.79, 36.26], [-4.4, 6.48, 36.19], [-2.18, 9.67, 36.2], [-6.53, 5.6, 36.13], [-3.29, 3.21, 34.33], [-5.5, 4.83, 34.34], [-3.41, 5.52, 34.37], [-1.08, 9.02, 34.31], [-6.55, 5.6, 32.56], [-2.34, 9.71, 32.49], [-4.38, 6.4, 32.52], [-4.44, 8.71, 32.42], [-0.98, 6.68, 30.88], [-3.35, 7.94, 30.66], [-1.37, 8.95, 30.57], [-3.09, 5.81, 30.75], [-4.5, 8.43, 28.82], [-2.56, 9.51, 28.78]], "largest_force_eV_per_A": 0.016}, "notes_on_the_results": {"warnings": ["Spin–orbit coupling may close or invert InGaSb₂'s gap, so its edges may be out by a few tenths of an eV.", "Cu₃VS₄'s bare levels, and so the dipole, are those of its partly filled plane, and may be far from a real surface's. So may the line-up, where the crystals hardly bond.", "Alone, the slab of Cu₃VS₄ has rearranged, moving an atom of Cu by 3.9 Å. Its bare levels are that slab's, and the work is measured against it.", "The joined cell is the search's own, and wasn't started again from the lower bare film, so it may not be the lowest. A lower one would have a higher work, and could have another line-up and dipole.", "The comparison with measurements had each search's own bare slabs and joined cell, so it doesn't test a work that is found this way.", "The comparison with measurements had no search of the whole zone, and took every spin–orbit shift from r²SCAN, so it doesn't test how the edges of InGaSb₂ are found here."]}, "run_times": ["structure search with the learned potential PET-MAD and D3 (156 atoms): 253 s on 16 vCPUs (AMD EPYC).", "r²SCAN+rVV10 potentials and edges of a bulk crystal in our DFT code, 2 runs (4 to 8 atoms): 4 to 8 s each on 16 vCPUs (AMD EPYC).", "HSE06 band edges of a bulk crystal in our DFT code, 2 runs (4 to 8 atoms): 6 to 13 s each on 16 vCPUs (AMD EPYC).", "r²SCAN+rVV10 relaxation of a slab in our DFT code, 5 runs (60 to 156 atoms): 61 to 539 s each on 16 vCPUs (AMD EPYC, Intel Xeon).", "r²SCAN+rVV10 single point of a slab in our DFT code, 5 runs (60 to 156 atoms): 40 to 380 s each on 16 vCPUs (AMD EPYC, Intel Xeon).", "r²SCAN+rVV10 relaxation of the film that starts from the table's slab in our DFT code (96 atoms): 105 s on 16 vCPUs (Intel Xeon).", "r²SCAN+rVV10 single point of the film that starts from the table's slab in our DFT code (96 atoms): 55 s on 16 vCPUs (Intel Xeon).", "HSE06 band edges of InGaSb₂, at listed points and over the zone, in our DFT code (4 atoms): 8 s on 16 vCPUs (AMD EPYC).", "HSE06 band edges of InGaSb₂ over the zone, without and with spin–orbit coupling, each started from r²SCAN, in our DFT code (4 atoms): 70 s on 16 vCPUs (Intel Xeon).", "HSE06 band edges of Cu₃VS₄, at listed points and over the zone, in our DFT code (8 atoms): 15 s on 16 vCPUs (Intel Xeon)."]}